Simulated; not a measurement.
{"reaction": "MoOF4 + SiH4 → MoO(SiH3)F3 + HF", "what": "Silylation in the gas: the SiH3 of SiH4 takes the place of F on Mo, and that leaves with its H.", "about": "One reaction of two uncharged molecules in the gas. The first is a precursor for atomic layer or chemical vapour deposition, a fragment of one or the product of its earlier exchanges, and the other a co-reactant, etchant, by-product or radical that it may meet. Such reactions run where doses overlap, and are only analogues of those on a surface. The reaction was listed by rule, so the same pair may react faster in another way, and its molecules may never have been made. Each is taken as a monomer, though some, such as BH3 and many of Al's, dimerise. Formulas show which atoms are joined, and no multiple bonds.", "method": {"program": "PySCF 2.15.1, in Gaussian basis sets with density fitting. Elements beyond Kr have scalar-relativistic core potentials, and lighter ones no relativity.", "search": "The learned potential OrbMol-v2 searched each molecule's shapes, conformers and spins. It sought the path from random guesses with the bonds half made, and by drawing the free molecules together, and followed each saddle down on both sides. Isomers of one complex are taken to interconvert freely.", "structures": "The lowest few forms of each molecule and the lowest path's saddles were relaxed in ωB97X-D3(BJ), in def2-TZVP with def2-SVP on C and H. So were that path's intermediates, and the reactants' complex and the deepest one where the potential binds them by over 34 kJ/mol, in one whole spin. That functional also gave the harmonic vibrations (by finite differences), the dipoles, the Mayer bond orders and the Hirshfeld charges, whose free atoms are spherical, spin-restricted Hartree–Fock ones. A structure that is marked as repeated is ωB97X-V's instead, as are its vibrations.", "energies": "Single points on those structures in def2-TZVPD, with no counterpoise correction. ωB97M-V is the main method, and each molecule has the spin that is lowest in it. Open shells are unrestricted, and so is a singlet saddle, pair's complex or molecule with a partly filled d shell, where ωB97X-D3(BJ) finds that lower. Those states were tested for stability only in that functional, from which the others start. The d⁰ molecules of Cr, Ru and Os were tested too, unless a doubt says otherwise, but are taken as open shells only where all four functionals prefer that by 8 kJ/mol or more, since exact exchange favours it. Other singlet molecules are restricted and untested. r²SCAN has no exact exchange, and usually puts barriers too low. Spin–orbit coupling is left out, but for the levels of free O, OH and halogen atoms, which are from separate first-order PBE0 runs in our DFT code.", "CCSD(T)": "On restricted Hartree–Fock orbitals with a frozen core, in def2-TZVPP, plus MP2's change on going to def2-QZVPP. It isn't extrapolated to a complete basis. Transition metals' outer s and p shells, and the d shells of Ga to Br and In to I, are correlated in these valence bases with no counterpoise correction, which overbinds their saddles and complexes (by up to 26 kJ/mol, or 39%, in a few tests in MP2).", "thermal_terms": "Ideal gases at 1 bar, of rigid rotors with unscaled harmonic vibrations, each in one conformer. The entropy of modes under about 100 cm⁻¹ is damped by Grimme's formula. All the methods share these terms.", "rates": "Transition-state theory from the free reactants over each saddle, with Eckart's tunnelling. That is in series with their meeting, as hard spheres 5 Å across, and with the products' parting, by detailed balance with such a meeting (or for a single product, with its falling apart at kT/h). They're forward rates, in the limit of high pressure, with any complex in a steady state. An error of 10 kJ/mol changes one eightfold at 300 °C. The shared entropies' error can be tenfold too, and isn't in the spread."}, "known_errors": ["Against measurements on small molecules, ωB97M-V missed three of our five marks. Its reaction enthalpies are off by 7 kJ/mol on average (8%) in 27 cases with no transition metal, which passed, and by 20 (24%) in 14 with one, which missed. Its 16 rates of abstraction are off threefold on average, which passed. Its 12 other rates are off twentyfold, and their changes between like cases by 106%, which missed. The worst are its only two of transition metals: Ti(NMe2)4 with NH3 is ten million times too slow, for no known reason, and Fe(CO)4 with H2, which changes spin, 20,000 times too fast. Its 20 activation energies are off by 7 kJ/mol (42%), which missed. In that order CCSD(T), which lacks that Ti case, is off by 6%, 16%, elevenfold, eightfold and 21%. Four more cases have no calculated rate. Nearly all the rates are of silanes and germanes, and none is of Mo, W, Ru, Rh or Ir, nor of an exchange between centres, a silylation, an addition to an oxo or a transfer of O.", "In 47 random cases with a rate, most of them small, a separate search from other random starts gave one over ten times higher in 1 (2%), by 300,000 times, and over ten times lower in 2.", "DFT refines only the potential's lowest saddle for a stage, unless that fails. "], "molecules": {"MoOF4": {"spin": "singlet", "reacting_bonds": ["Mo–F 1.84 Å, order 0.90"], "charges_e": ["Mo +1.13"], "dipole_D": 0.24, "symmetry_number": 4}, "SiH4": {"spin": "singlet", "reacting_bonds": ["H–Si 1.48 Å, order 0.96"], "dipole_D": 0.0, "symmetry_number": 12}, "MoO(SiH3)F3": {"spin": "singlet", "reacting_bonds": ["Mo–Si 2.55 Å, order 0.92"], "charges_e": ["Mo +0.92"], "dipole_D": 1.5, "symmetry_number": 1}, "HF": {"spin": "singlet", "reacting_bonds": ["H–F 0.93 Å, order 0.97"], "dipole_D": 1.9, "symmetry_number": 1}}, "reaction_enthalpy_at_298_K_kJ_mol": {"ωB97M-V": 88.3, "PW6B95-D3(BJ)": 87.3, "PBE0-D3(BJ)": 84.6, "r²SCAN-D4": 115.3, "CCSD(T)": 84.1, "range": "31.2 kJ/mol, 34% of their mean size", "signs": "agree"}, "of_which_zero_point_kJ_mol": 0.9, "reaction_entropy_at_298_K_J_mol_K": 21.0, "ωB97M-V_reaction_free_energy_at_1_bar_kJ_mol": {"100 °C": 80.6, "200 °C": 78.4, "300 °C": 75.9, "400 °C": 73.4}, "paths": [{"whole_spin": "singlet", "tries": 192, "path": "The lowest found. A lower one may exist.", "stages": [{"repeated": "So it was repeated in ωB97X-V, which gave any structure and vibrations here. ", "saddle_between": "the reactants' complex and the products' complex, by descents in DFT", "imaginary_mode_cm-1": "1230i", "enthalpy_over_the_free_reactants_at_298_K_kJ_mol": {"ωB97M-V": 187.7, "PW6B95-D3(BJ)": 180.5, "PBE0-D3(BJ)": 169.4, "r²SCAN-D4": 171.3, "CCSD(T)": 181.4, "range": "18.3 kJ/mol, 10% of their mean size", "signs": "agree"}, "of_which_zero_point_kJ_mol": -2.2, "entropy_at_298_K_J_mol_K": -127.9, "parting": ["Mo–F 2.14 Å, order 0.40", "H–Si 1.80 Å, order 0.34"], "forming": ["Mo–Si 2.85 Å, order 0.60", "H–F 1.26 Å, order 0.34"], "other_bonds_between_the_two": ["Mo–H 1.95 Å, order 0.23"], "charge_on_the_first_reactants_atoms_e": -0.12, "structure_Å": "Mo 0.00 0.00 0.00; F -1.70 -0.19 0.67; F 1.40 -0.14 -1.18; F -1.10 0.05 -1.83; F 0.01 1.82 0.08; O 0.79 -0.64 1.29; Si -0.41 -2.72 -0.75; H -0.82 -1.09 -1.40; H -1.14 -3.18 -1.95; H 1.01 -3.14 -0.80; H -1.08 -3.17 0.49"}], "lowest_complexes_found": [{"what": "the products' complex", "enthalpy_over_the_free_reactants_at_298_K_kJ_mol": {"ωB97M-V": 64.3, "PW6B95-D3(BJ)": 65.5, "PBE0-D3(BJ)": 66.2, "r²SCAN-D4": 90.1, "range": "25.8 kJ/mol, 36% of their mean size", "signs": "agree"}, "entropy_at_298_K_J_mol_K": -103.5, "parting": ["Mo–F 2.66 Å, order 0.20", "H–Si 3.98 Å, order 0.00"], "forming": ["Mo–Si 2.56 Å, order 0.91", "H–F 0.94 Å, order 0.91"], "charge_on_the_first_reactants_atoms_e": -0.23}]}], "rates": {"°C": [100, 200, 300, 400], "log10_rate_constant_cm3_per_molecule_and_s": {"ωB97M-V": [-38.9, -33.4, -29.7, -27.0], "PW6B95-D3(BJ)": [-37.9, -32.6, -29.0, -26.5], "PBE0-D3(BJ)": [-36.3, -31.4, -28.0, -25.6], "r²SCAN-D4": [-36.6, -31.6, -28.2, -25.8], "CCSD(T)": [-38.0, -32.7, -29.1, -26.6], "range": [2.6, 2.0, 1.7, 1.4]}, "ωB97M-V_log10_chance_per_collision": [-29.5, -24.0, -20.4, -17.8], "ωB97M-V_limited_at_300_°C_by": "a saddle", "ωB97M-V_tunnelling_factor_at_the_highest_saddle": [3.1, 1.9, 1.5, 1.4]}, "run_times": ["search over shapes, conformers and spins, with the learned potential OrbMol-v2, 4 runs (2 to 9 atoms): 12 to 22 s each on 4 vCPUs (AMD EPYC, Intel Xeon).", "ωB97X-D3(BJ) relaxations and vibrations, and single points in four functionals, in PySCF, 2 runs (6 to 9 atoms): 175 to 502 s each on 8 vCPUs (AMD EPYC).", "ωB97X-D3(BJ) relaxations and vibrations, and single points in four functionals, in PySCF, 2 runs (2 to 5 atoms): 10 to 24 s each on 4 vCPUs (AMD EPYC).", "search for a reaction's path, with the learned potential OrbMol-v2, 2 runs (11 atoms): 246 to 426 s each on 16 vCPUs (AMD EPYC).", "ωB97X-D3(BJ) saddle search and vibrations, and single points in four functionals, in PySCF (11 atoms): 2,100 s on 8 vCPUs (AMD EPYC).", "ωB97X-V saddle search and vibrations, and single points in four functionals, in PySCF (11 atoms): 1,457 s on 32 vCPUs (AMD EPYC).", "ωB97X-D3(BJ) relaxation of a complex, its vibrations, and single points in four functionals, in PySCF (11 atoms): 745 s on 8 vCPUs (AMD EPYC).", "CCSD(T) in a triple-zeta basis, and MP2 in that and a quadruple-zeta one, in PySCF, 2 runs (9 to 11 atoms): 1,701 to 2,533 s each on 16 vCPUs (AMD EPYC).", "CCSD(T) in a triple-zeta basis, and MP2 in that and a quadruple-zeta one, in PySCF (6 atoms): 485 s on 8 vCPUs (AMD EPYC).", "CCSD(T) in a triple-zeta basis, and MP2 in that and a quadruple-zeta one, in PySCF, 2 runs (2 to 5 atoms): 4 to 38 s each on 4 vCPUs (AMD EPYC)."]}